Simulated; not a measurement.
{"reaction": "TiF4 + SiH2 → Ti(SiH2F)F3", "what": "Insertion in the gas: SiH2 inserts into the Ti–F bond.", "about": "One reaction of two uncharged molecules in the gas. The first is a precursor for atomic layer or chemical vapour deposition, a fragment of one or the product of its earlier exchanges, and the other a co-reactant, etchant, by-product or radical that it may meet. Such reactions run where doses overlap, and are only analogues of those on a surface. The reaction was listed by rule, so the same pair may react faster in another way, and its molecules may never have been made. Each is taken as a monomer, though some, such as BH3 and many of Al's, dimerise. Formulas show which atoms are joined, and no multiple bonds.", "method": {"program": "PySCF 2.15.1, in Gaussian basis sets with density fitting. Elements beyond Kr have scalar-relativistic core potentials, and lighter ones no relativity.", "search": "The learned potential OrbMol-v2 searched each molecule's shapes, conformers and spins. It sought the path from random guesses with the bonds half made, and by drawing the free molecules together, and followed each saddle down on both sides. Isomers of one complex are taken to interconvert freely.", "structures": "The lowest few forms of each molecule and the lowest path's saddles were relaxed in ωB97X-D3(BJ), in def2-TZVP with def2-SVP on C and H. So were that path's intermediates, and the reactants' complex and the deepest one where the potential binds them by over 34 kJ/mol, in one whole spin. That functional also gave the harmonic vibrations (by finite differences), the dipoles, the Mayer bond orders and the Hirshfeld charges, whose free atoms are spherical, spin-restricted Hartree–Fock ones.", "energies": "Single points on those structures in def2-TZVPD, with no counterpoise correction. ωB97M-V is the main method, and each molecule has the spin that is lowest in it. Open shells are unrestricted, and so is a singlet saddle, pair's complex or molecule with a partly filled d shell, where ωB97X-D3(BJ) finds that lower. Those states were tested for stability only in that functional, from which the others start. The d⁰ molecules of Cr, Ru and Os were tested too, unless a doubt says otherwise, but are taken as open shells only where all four functionals prefer that by 8 kJ/mol or more, since exact exchange favours it. Other singlet molecules are restricted and untested. r²SCAN has no exact exchange, and usually puts barriers too low. Spin–orbit coupling is left out, but for the levels of free O, OH and halogen atoms, which are from separate first-order PBE0 runs in our DFT code.", "CCSD(T)": "On restricted Hartree–Fock orbitals with a frozen core, in def2-TZVPP, plus MP2's change on going to def2-QZVPP. It isn't extrapolated to a complete basis. Transition metals' outer s and p shells, and the d shells of Ga to Br and In to I, are correlated in these valence bases with no counterpoise correction, which overbinds their saddles and complexes (by up to 26 kJ/mol, or 39%, in a few tests in MP2).", "thermal_terms": "Ideal gases at 1 bar, of rigid rotors with unscaled harmonic vibrations, each in one conformer. The entropy of modes under about 100 cm⁻¹ is damped by Grimme's formula. All the methods share these terms.", "rates": "Transition-state theory from the free reactants over each saddle, with Eckart's tunnelling. That is in series with their meeting, as hard spheres 5 Å across, and with the products' parting, by detailed balance with such a meeting (or for a single product, with its falling apart at kT/h). They're forward rates, in the limit of high pressure, with any complex in a steady state. An error of 10 kJ/mol changes one eightfold at 300 °C. The shared entropies' error can be tenfold too, and isn't in the spread."}, "known_errors": ["Against measurements on small molecules, ωB97M-V missed three of our five marks. Its reaction enthalpies are off by 7 kJ/mol on average (8%) in 27 cases with no transition metal, which passed, and by 20 (24%) in 14 with one, which missed. Its 16 rates of abstraction are off threefold on average, which passed. Its 12 other rates are off twentyfold, and their changes between like cases by 106%, which missed. The worst are its only two of transition metals: Ti(NMe2)4 with NH3 is ten million times too slow, for no known reason, and Fe(CO)4 with H2, which changes spin, 20,000 times too fast. Its 20 activation energies are off by 7 kJ/mol (42%), which missed. In that order CCSD(T), which lacks that Ti case, is off by 6%, 16%, elevenfold, eightfold and 21%. Four more cases have no calculated rate. Nearly all the rates are of silanes and germanes, and none is of Mo, W, Ru, Rh or Ir, nor of an exchange between centres, a silylation, an addition to an oxo or a transfer of O.", "In 47 random cases with a rate, most of them small, a separate search from other random starts gave one over ten times higher in 1 (2%), by 300,000 times, and over ten times lower in 2.", "DFT refines only the potential's lowest saddle for a stage, unless that fails. "], "molecules": {"TiF4": {"spin": "singlet", "reacting_bonds": ["Ti–F 1.74 Å, order 0.98"], "dipole_D": 0.0, "symmetry_number": 12}, "SiH2": {"spin": "singlet", "dipole_D": 0.27, "symmetry_number": 2}, "Ti(SiH2F)F3": {"spin": "singlet", "reacting_bonds": ["Ti–Si 2.55 Å, order 0.94", "Si–F 1.61 Å, order 1.07"], "dipole_D": 1.11, "symmetry_number": 1}}, "the_parted_bond_in_the_product": "Ti–F 3.43 Å, order 0.03", "reaction_enthalpy_at_298_K_kJ_mol": {"ωB97M-V": -145.8, "PW6B95-D3(BJ)": -156.3, "PBE0-D3(BJ)": -160.3, "r²SCAN-D4": -157.0, "CCSD(T)": -148.4, "range": "14.5 kJ/mol, 9% of their mean size", "signs": "agree"}, "of_which_zero_point_kJ_mol": 14.8, "reaction_entropy_at_298_K_J_mol_K": -124.2, "ωB97M-V_reaction_free_energy_at_1_bar_kJ_mol": {"100 °C": -98.6, "200 °C": -85.0, "300 °C": -71.4, "400 °C": -57.8}, "paths": [{"whole_spin": "singlet", "tries": 64, "path": "The lowest found. A lower one may exist.", "stages": [{"no_barrier": "On the potential the free reactants can fall together into the product with no barrier. ωB97X-D3(BJ) single points at 21 places on that approach, from +0 to -190 kJ/mol over those molecules in their lowest spins, show none over 4 kJ/mol, though one between two of them wouldn't show, and that functional and basis tend to bind more than ωB97M-V does."}]}], "rates": {"no_saddle": "The methods enter only by the reaction's free energy, so their agreement says nothing of the rate's error.", "°C": [100, 200, 300, 400], "log10_rate_constant_cm3_per_molecule_and_s": {"hard spheres": [-9.3, -9.3, -9.3, -9.2]}, "ωB97M-V_log10_chance_per_collision": [0.0, 0.0, 0.0, 0.0], "ωB97M-V_limited_at_300_°C_by": "the reactants' meeting, so this is only a ceiling, and the need to line up can make the real rate far lower"}, "doubts": ["A single product has to lose its energy in collisions, so at a reactor's low pressure the rate can be far lower, or the product may fall apart in another way."], "run_times": ["search over shapes, conformers and spins, with the learned potential OrbMol-v2, 3 runs (3 to 8 atoms): 13 to 23 s each on 4 vCPUs (AMD EPYC, Intel Xeon).", "ωB97X-D3(BJ) relaxations and vibrations, and single points in four functionals, in PySCF, 2 runs (5 to 8 atoms): 105 to 196 s each on 8 vCPUs (AMD EPYC).", "ωB97X-D3(BJ) relaxations and vibrations, and single points in four functionals, in PySCF (3 atoms): 13 s on 4 vCPUs (AMD EPYC).", "search for a reaction's path, with the learned potential OrbMol-v2 (8 atoms): 128 s on 16 vCPUs (AMD EPYC).", "ωB97X-D3(BJ) single points along a path, in PySCF (8 atoms): 111 s on 8 vCPUs (Intel Xeon).", "CCSD(T) in a triple-zeta basis, and MP2 in that and a quadruple-zeta one, in PySCF (5 atoms): 162 s on 8 vCPUs (AMD EPYC).", "CCSD(T) in a triple-zeta basis, and MP2 in that and a quadruple-zeta one, in PySCF (3 atoms): 7 s on 4 vCPUs (AMD EPYC).", "CCSD(T) in a triple-zeta basis, and MP2 in that and a quadruple-zeta one, in PySCF (8 atoms): 607 s on 16 vCPUs (AMD EPYC)."]}